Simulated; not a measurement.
{"formula": "FrZnCmS3", "space_group": "Cmcm", "property": "magnetic ground state among collinear orders", "method": {"name": "r²SCAN+rVV10", "program": "dft", "known_error": "On compounds of Ce, Yb and the actinides in our tests, it told rightly whether a magnet has a net moment or is an antiferromagnet in 29 of 41, and gave moments to 30 of 43 that have no magnetic order."}, "notes": ["The moments are spins alone, and a site's is that within a sphere whose radius is about 0.4 of its atom's shortest bond.", "The values with spin–orbit coupling rest on a further run, with no atom moved and the spins started along c. All the others leave it out.", "Nearly all the compounds of Cm and Fr from which the hull is built are copies of like elements' compounds, so a missing competing phase is likelier than usual.", "The gap in r²SCAN+rVV10 is typically 20 to 30% too narrow, by our tests.", "With spin–orbit coupling a gap in r²SCAN+rVV10 is usually too narrow, so it needn't be nearer the real one than the gap without."], "caution": "Some of these results are doubtful; see the notes after them.", "structure": {"cell": {"a": 4.062, "b": 15.562, "c": 10.731}, "sites": [["Fr", "4c", 0, 0.2623, 0.25], ["Zn", "4c", 0, 0.5417, 0.25], ["Cm", "4a", 0, 0, 0], ["S", "4c", 0, 0.9523, 0.25], ["S", "8f", 0, 0.3847, 0.564]], "relaxed_in": "r²SCAN+rVV10", "starting_structure": "a guess, made by putting other elements into another crystal's structure, with its cell estimated from like compounds, by learned potentials and a fit to DFT's volumes"}, "values": {"magnetic_order": "antiferromagnetic", "kind_of_order_is_decided_in_this_method": true, "net_moment_μB_per_formula_unit": 0.0, "site_moments_μB": {"Cm": [6.66, -6.66]}, "with_spin_orbit": {"sizes_of_spin_moments_μB": {"Cm": 6.49}}, "without_it_on_the_same_k_points": {"sizes_of_spin_moments_μB": {"Cm": 6.66}}, "list_of_orders": [{"order": "the ground state's order (spins opposed in all of the Cm–Cm pairs at 4.06 Å, all at 5.37 Å and half at 8.04 Å)", "energy_meV_per_magnetic_atom": -11.5}, {"order": "spins opposed in all of the Cm–Cm pairs at 4.06 Å, half at 5.37 Å and half at 8.04 Å", "energy_meV_per_magnetic_atom": -10.0}, {"order": "spins opposed in all of the Cm–Cm pairs at 4.06 Å, none at 5.37 Å and half at 8.04 Å", "energy_meV_per_magnetic_atom": -7.6}, {"order": "spins opposed in none of the Cm–Cm pairs at 4.06 Å, all at 5.37 Å and all at 8.04 Å", "energy_meV_per_magnetic_atom": -3.3}, {"order": "parallel spins", "energy_meV_per_magnetic_atom": 0}]}, "ground_state": {"method": "r²SCAN+rVV10", "program": "dft", "energy_above_hull_meV_per_atom": 0}, "notes_on_the_results": {"notes": ["By their coarse meshes of k-points, the list's energies can be several meV off.", "Spins are opposed in all of the Cm–Cm pairs at 4.06 Å and in all at 5.37 Å. The spins form alternating (112) layers, 3.2 Å apart. The pairs that S bridges at over 140° are Cm–S–Cm at 5.37 Å (149°), all opposed.", "This is the lowest state found from nine collinear starts. The list's distances and energies, per Cm, are from rougher runs with fewer k-points, on the structure relaxed from parallel spins. With the full k-points, and relaxed only where that promised a gain, this state lies 10.3 meV per Cm below parallel spins. Relaxing this order promised next to no gain, so its structure is the one to which the parallel start relaxed. The list leaves out further states, from −3.2 up.", "The ground state's band edges weren't searched for again with spin–orbit coupling, so its gap with that may be too wide."]}}